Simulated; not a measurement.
{"reaction": "SiH(CH3)3 + SiCl2 → CH3SiH(CH3)SiCl2CH3", "what": "Insertion in the gas: SiCl2 inserts into the Si–CH3 bond.", "about": "One reaction of two uncharged molecules in the gas. The first is a precursor for atomic layer or chemical vapour deposition, a fragment of one or the product of its earlier exchanges, and the other a co-reactant, etchant, by-product or radical that it may meet. Such reactions run where doses overlap, and are only analogues of those on a surface. The reaction was listed by rule, so the same pair may react faster in another way, and its molecules may never have been made. Each is taken as a monomer, though some, such as BH3 and many of Al's, dimerise. Formulas show which atoms are joined, and no multiple bonds.", "method": {"program": "PySCF 2.15.1, in Gaussian basis sets with density fitting. Elements beyond Kr have scalar-relativistic core potentials, and lighter ones no relativity.", "search": "The learned potential OrbMol-v2 searched each molecule's shapes, conformers and spins. It sought the path from random guesses with the bonds half made, and by drawing the free molecules together, and followed each saddle down on both sides. Isomers of one complex are taken to interconvert freely.", "structures": "The lowest few forms of each molecule and the lowest path's saddles were relaxed in ωB97X-D3(BJ), in def2-TZVP with def2-SVP on C and H. So were that path's intermediates, and the reactants' complex and the deepest one where the potential binds them by over 34 kJ/mol, in one whole spin. That functional also gave the harmonic vibrations (by finite differences), the dipoles, the Mayer bond orders and the Hirshfeld charges, whose free atoms are spherical, spin-restricted Hartree–Fock ones.", "energies": "Single points on those structures in def2-TZVPD, with no counterpoise correction. ωB97M-V is the main method, and each molecule has the spin that is lowest in it. Open shells are unrestricted, and so is a singlet saddle, pair's complex or molecule with a partly filled d shell, where ωB97X-D3(BJ) finds that lower. Those states were tested for stability only in that functional, from which the others start. The d⁰ molecules of Cr, Ru and Os were tested too, unless a doubt says otherwise, but are taken as open shells only where all four functionals prefer that by 8 kJ/mol or more, since exact exchange favours it. Other singlet molecules are restricted and untested. r²SCAN has no exact exchange, and usually puts barriers too low. Spin–orbit coupling is left out, but for the levels of free O, OH and halogen atoms, which are from separate first-order PBE0 runs in our DFT code.", "CCSD(T)": "On restricted Hartree–Fock orbitals with a frozen core, in def2-TZVPP, plus MP2's change on going to def2-QZVPP. It isn't extrapolated to a complete basis. Transition metals' outer s and p shells, and the d shells of Ga to Br and In to I, are correlated in these valence bases with no counterpoise correction, which overbinds their saddles and complexes (by up to 26 kJ/mol, or 39%, in a few tests in MP2).", "thermal_terms": "Ideal gases at 1 bar, of rigid rotors with unscaled harmonic vibrations, each in one conformer. The entropy of modes under about 100 cm⁻¹ is damped by Grimme's formula. All the methods share these terms.", "rates": "Transition-state theory from the free reactants over each saddle, with Eckart's tunnelling. That is in series with their meeting, as hard spheres 5 Å across, and with the products' parting, by detailed balance with such a meeting (or for a single product, with its falling apart at kT/h). They're forward rates, in the limit of high pressure, with any complex in a steady state. An error of 10 kJ/mol changes one eightfold at 300 °C. The shared entropies' error can be tenfold too, and isn't in the spread."}, "known_errors": ["Against measurements on small molecules, ωB97M-V missed three of our five marks. Its reaction enthalpies are off by 7 kJ/mol on average (8%) in 27 cases with no transition metal, which passed, and by 20 (24%) in 14 with one, which missed. Its 16 rates of abstraction are off threefold on average, which passed. Its 12 other rates are off twentyfold, and their changes between like cases by 106%, which missed. The worst are its only two of transition metals: Ti(NMe2)4 with NH3 is ten million times too slow, for no known reason, and Fe(CO)4 with H2, which changes spin, 20,000 times too fast. Its 20 activation energies are off by 7 kJ/mol (42%), which missed. In that order CCSD(T), which lacks that Ti case, is off by 6%, 16%, elevenfold, eightfold and 21%. Four more cases have no calculated rate. Nearly all the rates are of silanes and germanes, and none is of Mo, W, Ru, Rh or Ir, nor of an exchange between centres, a silylation, an addition to an oxo or a transfer of O.", "In 47 random cases with a rate, most of them small, a separate search from other random starts gave one over ten times higher in 1 (2%), by 300,000 times, and over ten times lower in 2.", "DFT refines only the potential's lowest saddle for a stage, unless that fails. "], "molecules": {"SiH(CH3)3": {"spin": "singlet", "reacting_bonds": ["Si–C 1.87 Å, order 1.11"], "charges_e": ["Si +0.36"], "dipole_D": 0.64, "symmetry_number": 3}, "SiCl2": {"spin": "singlet", "dipole_D": 0.89, "symmetry_number": 2}, "CH3SiH(CH3)SiCl2CH3": {"spin": "singlet", "reacting_bonds": ["Si–Si 2.32 Å, order 0.91", "Si–C 1.85 Å, order 1.17"], "charges_e": ["Si +0.26", "Si +0.27"], "dipole_D": 2.35, "symmetry_number": 1}}, "the_parted_bond_in_the_product": "Si–C 3.59 Å, order 0.00", "reaction_enthalpy_at_298_K_kJ_mol": {"ωB97M-V": -142.1, "PW6B95-D3(BJ)": -151.8, "PBE0-D3(BJ)": -170.6, "r²SCAN-D4": -168.0, "CCSD(T)": -152.8, "range": "28.5 kJ/mol, 18% of their mean size", "signs": "agree"}, "of_which_zero_point_kJ_mol": 6.3, "reaction_entropy_at_298_K_J_mol_K": -154.5, "ωB97M-V_reaction_free_energy_at_1_bar_kJ_mol": {"100 °C": -83.6, "200 °C": -67.1, "300 °C": -50.7, "400 °C": -34.3}, "paths": [{"whole_spin": "singlet", "tries": 128, "path": "The lowest found. A lower one may exist.", "stages": [{"saddle_between": "the reactants' complex and the product, by descents on the potential, whose saddle is like this one", "imaginary_mode_cm-1": "380i", "enthalpy_over_the_free_reactants_at_298_K_kJ_mol": {"ωB97M-V": 105.9, "PW6B95-D3(BJ)": 91.1, "PBE0-D3(BJ)": 78.4, "r²SCAN-D4": 78.5, "CCSD(T)": 105.1, "range": "27.5 kJ/mol, 30% of their mean size", "signs": "agree"}, "of_which_zero_point_kJ_mol": 4.9, "entropy_at_298_K_J_mol_K": -177.3, "parting": ["Si–C 2.21 Å, order 0.52"], "forming": ["Si–Si 2.38 Å, order 0.67", "Si–C 2.14 Å, order 0.65"], "charge_on_the_first_reactants_atoms_e": 0.12, "structure_Å": "C 0.00 0.00 0.00; H 0.23 0.75 0.77; H -0.52 0.46 -0.85; H 0.97 -0.35 -0.39; Si -1.92 -0.49 0.98; H -2.14 0.98 0.82; C -3.26 -1.28 -0.05; H -4.17 -0.66 0.00; H -3.48 -2.30 0.30; H -2.94 -1.34 -1.10; C -1.90 -0.75 2.83; H -2.17 -1.79 3.09; H -2.61 -0.06 3.31; H -0.90 -0.55 3.24; Cl 1.58 -2.19 1.52; Si -0.22 -2.08 0.47; Cl 0.18 -2.73 -1.46"}]}], "rates": {"°C": [100, 200, 300, 400], "log10_rate_constant_cm3_per_molecule_and_s": {"ωB97M-V": [-30.5, -27.3, -25.1, -23.6], "PW6B95-D3(BJ)": [-28.5, -25.7, -23.8, -22.5], "PBE0-D3(BJ)": [-26.7, -24.3, -22.6, -21.5], "r²SCAN-D4": [-26.7, -24.3, -22.6, -21.5], "CCSD(T)": [-30.4, -27.2, -25.1, -23.6], "range": [3.8, 3.0, 2.5, 2.1]}, "ωB97M-V_log10_chance_per_collision": [-21.1, -17.9, -15.8, -14.3], "ωB97M-V_limited_at_300_°C_by": "a saddle", "ωB97M-V_tunnelling_factor_at_the_highest_saddle": [1.1, 1.1, 1.0, 1.0]}, "doubts": ["A single product has to lose its energy in collisions, so at a reactor's low pressure the rate can be far lower, or the product may fall apart in another way."], "run_times": ["search over shapes, conformers and spins, with the learned potential OrbMol-v2, 3 runs (3 to 17 atoms): 10 to 36 s each on 4 vCPUs (AMD EPYC, Intel Xeon).", "ωB97X-D3(BJ) relaxations and vibrations, and single points in four functionals, in PySCF, 2 runs (3 to 14 atoms): 74 to 213 s each on 4 vCPUs (AMD EPYC).", "ωB97X-D3(BJ) relaxations and vibrations, and single points in four functionals, in PySCF (17 atoms): 1,169 s on 8 vCPUs (AMD EPYC).", "search for a reaction's path, with the learned potential OrbMol-v2, 2 runs (17 atoms): 257 to 510 s each on 16 vCPUs (AMD EPYC, Intel Xeon).", "ωB97X-D3(BJ) saddle search and vibrations, and single points in four functionals, in PySCF (17 atoms): 891 s on 8 vCPUs (AMD EPYC).", "CCSD(T) in a triple-zeta basis, and MP2 in that and a quadruple-zeta one, in PySCF, 2 runs (17 atoms): 2,475 to 3,259 s each on 16 vCPUs (AMD EPYC).", "CCSD(T) in a triple-zeta basis, and MP2 in that and a quadruple-zeta one, in PySCF (14 atoms): 525 s on 8 vCPUs (Intel Xeon).", "CCSD(T) in a triple-zeta basis, and MP2 in that and a quadruple-zeta one, in PySCF (3 atoms): 32 s on 4 vCPUs (AMD EPYC)."]}